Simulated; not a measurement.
{"formula": "Hg3SbBr3", "space_group": "Pm", "property": "band gap", "method": {"name": "HSE06, without phonons or spin–orbit coupling, but for the values that name the coupling", "program": "dft", "known_error": "In our tests on 150 semiconductors to which it gave 1 to 4 eV, HSE06 missed the measured gap by 0.3 eV on average, and was up to about 1 eV too narrow in ionic ones."}, "notes": ["The change that spin–orbit coupling makes to the gap is from HSE06 made self-consistent with it."], "caution": "The crystal's structure or ground state is in some doubt; see the notes after the results.", "structure": {"cell": {"a": 7.151, "b": 4.864, "c": 6.947, "beta": 76.88}, "sites": [["Hg", "1a", 0, 0, 0], ["Hg", "1a", 0.5576, 0, 0.8909], ["Hg", "1b", 0.2362, 0.5, 0.5366], ["Sb", "1a", 0.2871, 0, 0.6849], ["Br", "1a", 0.6642, 0, 0.2375], ["Br", "1b", 0.1882, 0.5, 0.1672], ["Br", "1b", 0.7938, 0.5, 0.7483]], "relaxed_in": "r²SCAN+rVV10", "starting_structure": "a guess, made by putting other elements into a structure that a learned potential had relaxed, and scaling its cell"}, "values": {"band_gap_eV": 1.13, "gap_type": "direct", "valence_top_at": "Γ", "conduction_bottom_at": "Γ", "least_direct_gap_eV": 1.13, "band_gap_with_spin_orbit_eV": 1.14, "least_direct_gap_with_spin_orbit_eV": 1.14}, "ground_state": {"method": "r²SCAN+rVV10", "program": "dft", "energy_above_hull_meV_per_atom": 78, "band_gap_eV": 0.69, "band_gap_with_spin_orbit_eV": 0.7, "magnetic_order": "none"}, "notes_on_the_results": {"notes": ["The remaining notes are on the crystal's structure and ground state.", "The crystal's relaxation moved far from the starting structure."]}, "run_times": {"this_property": ["HSE06 single point, 2 runs (7 atoms): 5 s (18 k-points) and 10 s (64 k-points) on 16 vCPUs (AMD EPYC).", "HSE06+SOC single point (7 atoms, 18 k-points): 88 s on 16 vCPUs (Intel Xeon).", "Together these used 27 vCPU-minutes."]}}